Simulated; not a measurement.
{"formula": "La2IrAg", "space_group": "P2_1/m", "property": "Bader charges", "method": {"name": "r²SCAN, with Bader's analysis of the density", "program": "our DFT code", "known_error": "In our tests on over 100 crystals, our DFT code's and VASP's mean charges of an element differed by 0.01 e in the median, and by about 0.3 e at most, in perchlorates, where our DFT code's match a calculation with all the electrons."}, "notes": ["A Bader charge is not an oxidation state: in a salt it's usually smaller, and in an alloy it also counts how the atoms share the space.", "Our own script averages the atoms' charges, and gives any maximum of the density on a bond between two like atoms of a non-metal or metalloid to those atoms.", "Electrons between the atoms, as in an electride, count as an atom's unless the density has a maximum there.", "The values leave out spin–orbit coupling."], "caution": "The crystal's structure or ground state is in some doubt; see the notes after the results.", "structure": {"cell": {"a": 6.168, "b": 4.476, "c": 8.37, "beta": 111.3}, "sites": [["La", "2e", 0.2174, 0.25, 0.1577], ["La", "2e", 0.2463, 0.25, 0.726], ["Ir", "2e", 0.6978, 0.25, 0.0427], ["Ag", "2e", 0.6538, 0.25, 0.5355]], "relaxed_in": "r²SCAN", "starting_structure": "a guess, made by putting other elements into another crystal's structure, and relaxing or resizing it with learned potentials"}, "values": {"mean_charges_e": {"La": 1.36, "Ir": -1.76, "Ag": -0.95}, "mean_basin_volumes_Å3": {"La": 23.9, "Ir": 29.6, "Ag": 30.2}}, "ground_state": {"method": "r²SCAN", "program": "our DFT code", "energy_above_hull_meV_per_atom": 0, "magnetic_order": "none"}, "notes_on_the_results": {"notes": ["The remaining notes are on the crystal's structure and ground state.", "Learned potentials relaxed some other structures of this formula and put them higher, and DFT didn't calculate them, so one may still be lower."]}, "run_times": {"this_property": ["Our DFT code, r²SCAN single point with Bader charges (8 atoms, 420 k-points): 18 s on 16 vCPUs (AMD EPYC)."]}}